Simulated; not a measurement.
{"formula": "TiCu6Al6", "space_group": "Immm", "property": "plasma frequency and Fermi velocity", "method": {"name": "r²SCAN", "program": "The DFT code and BoltzTraP2 26.3.1", "known_error": "In our tests on 28 metals, its plasma frequencies missed the measured ones by 13% in the median and were mostly too high, most of all in the magnets Fe and FeSn, at 1.7 and 2.6 times the measured."}, "notes": ["BoltzTraP2 interpolated the bands from 4914 irreducible k-points. The sums over the Fermi surface are at 300 K, without spin–orbit coupling. The plasma frequency is Drude's, unscreened. All electrons are taken to have one mean free path λ, which isn't calculated. Correlations that make electrons heavier are left out.", "These are the figures of the magnetic order that is given, and can change much with that order.", "The remaining notes are on the crystal's structure and ground state.", "r²SCAN can give a metal moments that are too large, or that the real one lacks, and can choose the wrong order."], "structure": {"cell": {"a": 4.961, "b": 8.382, "c": 8.46}, "sites": [["Ti", "2a", 0, 0, 0], ["Cu", "4h", 0, 0.2615, 0.5], ["Cu", "8k", 0.25, 0.25, 0.25], ["Al", "4g", 0, 0.3405, 0], ["Al", "4i", 0, 0, 0.3406], ["Al", "4j", 0.5, 0, 0.1784]], "relaxed_in": "r²SCAN", "starting_structure": "a guess, made by putting other elements into another crystal's structure, and relaxing or resizing it with learned potentials"}, "values": {"plasma_frequency_eV": 3.8, "rms_fermi_velocity_1e5_m_per_s": 5.49, "resistivity_times_mean_free_path_1e-16_ohm_m2": 20.1, "lowest_plasma_frequency_eV": 3.24, "highest_plasma_frequency_eV": 4.55, "resistivity_times_mean_free_path_along_best_axis_1e-16_ohm_m2": 14.1, "resistivity_times_mean_free_path_along_worst_axis_1e-16_ohm_m2": 27.1}, "ground_state": {"method": "r²SCAN", "program": "dft", "energy_above_hull_meV_per_atom": 0, "magnetic_order": "antiferromagnetic"}, "notes_on_the_results": {"notes": ["The plasma frequency is 4.55 eV along a, 3.49 along b and 3.24 along c, with a root mean square of 3.80. On their own k-mesh, these sums have 0.25 states per eV and atom at the Fermi level.", "The resistivity times λ is 14.1 × 10⁻¹⁶ Ω m² along a, 24.3 along b and 27.1 along c, with a harmonic mean of 20.1."]}, "run_times": {"this_property": ["r²SCAN single point with band energies, 41 runs (26 atoms, 250 k-points, spin-polarised): from 48 s (bands at 52 k-points) to 99 s (bands at 160 k-points) on 16 vCPUs, summing to 51 min.", "BoltzTraP2, band interpolation and Boltzmann transport, 5 runs (26 atoms): from 4 s (16 bands, 52 irreducible k-points) to 28 s (18 bands, 1,840 irreducible k-points) on 4 vCPUs (AMD EPYC), summing to 55 s.", "BoltzTraP2, band interpolation and Boltzmann transport (26 atoms, 18 bands, 4,914 irreducible k-points): 1.9 min on 32 vCPUs (AMD EPYC).", "Together these used 15 vCPU-hours."]}}